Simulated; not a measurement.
{"subject": "Segregation of Ti to the (11-24)[1-100] symmetric tilt boundary of Ru (hcp)", "series": ["Guests at the (11-24)[1-100] symmetric tilt boundary of Ru (hcp), in which the guest changes", "Ti at the grain boundaries of Ru (hcp), in which the boundary changes", "Ti at the (11-24)[1-100] symmetric tilt boundary of hcp metals, in which the host changes"], "method": "Plane-wave PAW r²SCAN, at a cutoff of 450 eV, with no spin–orbit coupling, zero-point energy or entropy. The periodic cell has 120 sites and one guest for every 0.65 nm² of the boundary, 8.3 Å from its images. Its size is fixed, and its second boundary, whose atoms are held, is 12.9 Å away. The learned potential PET-MAD proposed forms at the boundary from 20 starts. r²SCAN relaxed 6 of those forms, mostly the likeliest to be lowest. The perfect crystal, in a cell of 96 sites, was searched likewise. The starts had the guest both on sites and in holes, and an atom that it replaces goes to the perfect crystal. A guest beside a vacancy wasn't tried, and a large one may lie lower there. Relaxations ran to 0.015 eV/Å, looser than the program's default, on 6 k-points with a Gaussian smearing of 0.25 eV. Each energy is a single point on 34 k-points, at a smearing of 0.15 eV, with a search for lower electronic states, extrapolated to no smearing. In those the program solves a few k-points and interpolates to the rest, which isn't its default, and the search's trials take a coarser mesh. The other cells' meshes are about as dense. The other methods are such single points on r²SCAN's lowest structures, scaled to their own volume of Ru: PBEsol (360 eV, lengths × 0.9954) and RPBE (360 eV, lengths × 1.0116). Neighbours are an element's atoms up to 1.25 times as far as its nearest. A segregation energy is a form's energy less that of the guest's lowest form in the perfect crystal, so a negative one means that the boundary binds it. Whether the guest would dissolve or precipitate isn't tested.", "known_errors": "In our tests on 14 cases in metals, twice the area moved the lowest segregation energy by 0.04 eV on average (6% of the mean size, and at most 0.20 eV), and the change in the work of separation by 0.05 eV on average (5% of the mean size, and at most 0.39 eV). Harder searches on other potentials found a form over 0.05 eV lower, in the bulk or at the boundary, in none of 40 random cases, and on the faces in 1 of 40.", "lab_check": "This sort missed its lab check, of segregation energies in metals. Differences between guests' enthalpies in one metal were off by 0.43 eV, or 139% of their measured size. The median of three of our higher-energy boundaries stood for a polycrystal. Ours is the lowest site's energy at 0 K, while a measurement is made hot, and averages over many sites.", "clean_boundary": {"method": "r²SCAN", "crystal": "hcp", "disorientation_deg": 76.47, "energy_J_m2": 1.985, "excess_volume_A": 0.33, "work_of_separation_J_m2": 5.03, "roomiest_hole_radius_A": 2.19, "roomiest_hole_radius_in_the_bulk_A": 1.89, "repeat_in_coincidence_cells": 1, "found_by": "A search of 1,062 trials on interatomic potentials, ranked by the learned PET-MAD, varied the grains' slide, the boundary's number of atoms and its repeat, at the crystal's composition. r²SCAN relaxed the lowest candidates, and this is the lowest of those that ended soundly, or the simplest that ties with it."}, "in_the_perfect_crystal": [{"form": "in place of Ru", "r²SCAN": {"site_without_the_guest": {"neighbours": "12 Ru at a mean 2.67 Å", "Voronoi_volume_A3": 13.5}, "guest_to_neighbours_A": {"Ru": [2.66, 2.66, 2.66, 2.66, 2.66, 2.66, 2.72, 2.73, 2.73, 2.73, 2.73, 2.73]}, "guest_Voronoi_volume_A3": 13.8, "largest_move_of_the_host_A": 0.02, "guest_Bader_charge_e": 1.45}}], "at_the_boundary": [{"form": "in place of Ru, on the plane (the roomiest site)", "such_places_per_nm2": 6.2, "r²SCAN": {"site_without_the_guest": {"neighbours": "12 Ru at a mean 2.77 Å", "Voronoi_volume_A3": 15.5}, "guest_to_neighbours_A": {"Ru": [2.73, 2.73, 2.76, 2.77, 2.78, 2.79, 2.81, 2.81, 2.82, 2.82, 2.82, 2.82]}, "guest_Voronoi_volume_A3": 15.8, "largest_move_of_the_host_A": 0.05, "guest_Bader_charge_e": 1.45, "segregation_energy_eV": -0.37}}, {"form": "in place of Ru, 1.8 Å from the plane", "such_places_per_nm2": 12.4, "r²SCAN": {"site_without_the_guest": {"neighbours": "11 Ru at a mean 2.68 Å", "Voronoi_volume_A3": 14.6}, "guest_off_that_site_A": 0.31, "guest_to_neighbours_A": {"Ru": [2.58, 2.62, 2.63, 2.63, 2.67, 2.76, 2.79, 2.79, 2.92, 2.93, 2.97]}, "guest_Voronoi_volume_A3": 15.4, "largest_move_of_the_host_A": 0.11, "guest_Bader_charge_e": 1.46, "segregation_energy_eV": -0.34}}, {"form": "in place of Ru, 1.2 Å from the plane", "such_places_per_nm2": 12.4, "r²SCAN": {"site_without_the_guest": {"neighbours": "10 Ru at a mean 2.63 Å", "Voronoi_volume_A3": 14.0}, "guest_to_neighbours_A": {"Ru": [2.32, 2.52, 2.57, 2.62, 2.65, 2.65, 2.72, 2.73, 2.82, 2.85]}, "guest_Voronoi_volume_A3": 14.3, "largest_move_of_the_host_A": 0.06, "guest_Bader_charge_e": 1.39, "segregation_energy_eV": -0.27}}, {"form": "in place of Ru, 3.6 Å from the plane (the tightest site)", "such_places_per_nm2": 12.4, "r²SCAN": {"site_without_the_guest": {"neighbours": "12 Ru at a mean 2.67 Å", "Voronoi_volume_A3": 13.4}, "guest_to_neighbours_A": {"Ru": [2.52, 2.58, 2.62, 2.65, 2.67, 2.68, 2.71, 2.72, 2.74, 2.76, 2.8, 2.81]}, "guest_Voronoi_volume_A3": 13.7, "largest_move_of_the_host_A": 0.05, "guest_Bader_charge_e": 1.44, "segregation_energy_eV": -0.11}}, {"form": "in place of Ru, 2.6 Å from the plane", "such_places_per_nm2": 12.4, "r²SCAN": {"site_without_the_guest": {"neighbours": "12 Ru at a mean 2.68 Å", "Voronoi_volume_A3": 13.6}, "guest_to_neighbours_A": {"Ru": [2.51, 2.57, 2.63, 2.69, 2.71, 2.71, 2.71, 2.72, 2.74, 2.76, 2.8, 2.8]}, "guest_Voronoi_volume_A3": 13.8, "largest_move_of_the_host_A": 0.07, "guest_Bader_charge_e": 1.43, "segregation_energy_eV": 0.04}}, {"form": "interstitial, on the plane", "such_places_per_nm2": 6.2, "r²SCAN": {"nearest_site_of_the_clean_cell_A": 2.07, "guest_to_neighbours_A": {"Ru": [2.33, 2.33, 2.44, 2.44, 2.52, 2.54, 2.54, 2.6, 2.78]}, "guest_Voronoi_volume_A3": 12.1, "largest_move_of_the_host_A": 0.28, "guest_Bader_charge_e": 1.31, "segregation_energy_eV": 0.89}}], "lowest_form": {"segregation_energy_eV": {"r²SCAN": -0.37, "PBEsol": -0.42, "RPBE": -0.38}, "agreement": "The methods agree on the sign. In r²SCAN, PBEsol and RPBE the boundary binds the guest. They span 0.05 eV, or 12% of the largest."}, "cohesion": {"method": "The cell is parted at the weakest cut that was found for the clean boundary (others may be as weak) by 13 Å of vacuum, with a dipole correction, and relaxed. The change in the work of separation is the guest's energy on the faces less that in its lowest form at the boundary (Rice and Wang's measure), so a positive one strengthens it and a negative one embrittles it. This is ideal brittle parting, with no plasticity, and it matters only as far as the guest gathers there. r²SCAN relaxed 3 of the potential's forms on the faces. Some places that would also draw an added Ru atom out of the perfect crystal aren't counted for an added guest.", "lab_check": "This sort passed its lab check, of the sign of a guest's effect on cohesion in metals. Most of those measurements are loose, and the size of the change is unchecked.", "doubts": ["Some of these results are doubtful; see the notes after them."], "with_the_guest_in_its_lowest_form_on_or_just_under_either_face": {"form": "in place of Ru, in the outermost plane of a face", "r²SCAN": {"site_without_the_guest": {"neighbours": "6 Ru at a mean 2.60 Å"}, "guest_to_neighbours_A": {"Ru": [2.44, 2.57, 2.59, 2.61, 2.66, 2.81]}, "largest_move_of_the_host_A": 0.08, "guest_Bader_charge_e": 1.28, "change_in_work_function_eV": -0.19, "segregation_energy_eV": -0.83}, "change_in_work_of_separation_eV_per_guest": {"r²SCAN": -0.46, "PBEsol": -0.61, "RPBE": -0.38}, "at_this_coverage": {"r²SCAN": {"J_m2": -0.11, "percent_of_the_clean_work": -2.3}}, "agreement": "The methods agree on the sign. In r²SCAN, PBEsol and RPBE it lowers the work of separation of the boundary. They span 0.23 eV, or 38% of the largest."}, "with_the_guest_left_where_that_cut_finds_it": "the same form", "notes_on_the_results": {"doubts": ["In r²SCAN, on the faces, the cell without the guest is magnetic, which may be an artefact."]}}, "structure": {"about": "The lowest form at the boundary, relaxed in r²SCAN, in Å, from the guest outwards. The boundary is normal to z.", "cell": [[4.684, -6.886, 0.0], [4.684, 6.886, 0.0], [0.0, 0.0, 25.767]], "atoms": "Ti 0.00 0.00 0.00; Ru 0.01 -2.05 -1.80; Ru 0.01 -2.04 1.80; Ru -1.53 1.40 -1.82; Ru -1.54 1.40 1.83; Ru 0.79 0.31 -2.65; Ru 0.79 0.31 2.65; Ru -2.34 -1.02 -1.16; Ru -2.34 -1.02 1.16; Ru 2.36 -1.02 -1.16; Ru 2.36 -1.02 1.16; Ru 0.80 2.45 -1.16; Ru 0.80 2.45 1.16; Ru -1.54 3.40 0.00; Ru -1.52 -3.46 0.00; Ru 3.15 1.40 -1.77; Ru 3.15 1.40 1.78; Ru -1.50 -0.75 -3.55; Ru -1.50 -0.75 3.55; Ru -0.01 2.69 -3.56; Ru -0.01 2.69 3.56; Ru 0.80 -4.46 -1.16; Ru 0.81 -4.46 1.16; Ru -2.29 -3.14 -2.63; Ru -2.29 -3.13 2.63; Ru -3.92 0.31 -2.62; Ru -3.91 0.31 2.63; Ru 2.39 -3.13 -2.62; Ru 2.39 -3.13 2.62; Ru 0.80 -1.81 -4.35; Ru 0.80 -1.81 4.35; Ru 3.18 -0.75 -3.56; Ru 3.18 -0.75 3.57; Ru -0.01 4.85 -1.78; Ru -0.01 4.85 1.78; Ru -2.32 1.63 -4.36; Ru -2.32 1.63 4.36; Ru 2.37 1.63 -4.34; Ru 2.37 1.63 4.35; Ru 0.02 0.57 -5.20; Ru 0.02 0.57 5.21; Ru -0.02 -4.19 3.56; Ru -0.02 -4.19 -3.56; Ru -1.55 -2.88 -5.19; Ru -1.55 -2.87 5.19; Ru -2.32 -0.50 -6.01; Ru -2.32 -0.50 6.01; Ru 2.36 -0.50 -6.01; Ru 2.36 -0.50 6.02; Ru 0.80 5.07 -4.34; Ru 0.80 5.07 4.34; Ru -1.54 4.01 -5.19; Ru -1.55 4.01 5.19; Ru 0.81 2.94 -6.01; Ru 0.81 2.94 6.02; Ru 0.01 6.87 0.00; Ru 0.02 -1.55 -6.88; Ru 0.02 -1.55 6.88; Ru 0.80 -3.94 -6.02; Ru 0.80 -3.94 6.02; Ru -1.53 1.89 -6.88; Ru -1.53 1.89 6.88; Ru 0.80 0.82 -7.70; Ru 0.80 0.82 7.70; Ru 3.15 1.89 -6.88; Ru 3.15 1.90 6.88; Ru 0.03 -6.31 -5.19; Ru 0.03 -6.31 5.19; Ru -2.31 -2.62 -7.70; Ru -2.31 -2.62 7.70; Ru 2.37 -2.62 -7.70; Ru 2.37 -2.62 7.70; Ru -3.89 0.82 -7.70; Ru -3.89 0.82 7.70; Ru -1.54 -0.23 -8.55; Ru -1.54 -0.23 8.55; Ru 0.02 5.33 -6.87; Ru 0.02 5.33 6.88; Ru 3.14 -0.23 -8.55; Ru 3.14 -0.23 8.55; Ru 0.02 3.21 -8.55; Ru 0.02 3.21 8.55; Ru 0.02 -3.68 -8.55; Ru 0.02 -3.68 8.55; Ru 0.84 -1.30 -9.33; Ru 0.84 -1.30 9.33; Ru 2.33 2.15 -9.33; Ru 2.33 2.15 9.33; Ru -2.36 2.15 -9.33; Ru -2.36 2.14 9.33; Ru 0.05 1.09 -10.27; Ru 0.05 1.09 10.27; Ru -1.57 -2.36 -10.27; Ru -1.57 -2.36 10.27; Ru 0.84 5.59 -9.33; Ru 0.84 5.59 9.33; Ru -1.57 4.53 -10.27; Ru -1.57 4.53 10.27; Ru -2.34 -0.02 -11.10; Ru 2.35 -0.02 -11.10; Ru -2.34 -0.02 11.10; Ru 2.35 -0.02 11.10; Ru 0.82 3.42 -11.10; Ru 0.82 3.42 11.10; Ru 0.82 -3.46 -11.10; Ru 0.82 -3.46 11.10; Ru 0.02 -1.04 -11.72; Ru 0.02 -1.04 11.72; Ru 0.05 -5.80 -10.27; Ru 0.05 -5.80 10.27; Ru -1.54 2.41 -11.72; Ru -1.54 2.41 11.72; Ru -1.54 -4.48 -11.72; Ru -1.54 -4.48 11.72; Ru 0.81 1.41 -12.88; Ru 0.02 5.85 -11.72; Ru 0.02 5.85 11.72; Ru -2.33 -2.03 -12.88; Ru 2.36 -2.03 -12.88; Ru 0.81 -5.47 -12.88"}, "run_times": ["relaxations with the learned potential PET-MAD, which propose the guest's sites, 3 runs (96 to 120 atoms): 60 to 149 s each on 16 vCPUs (AMD EPYC).", "r²SCAN relaxation, 12 runs (96 to 121 atoms): 79 to 678 s each on 8 vCPUs (AMD EPYC, Intel Xeon).", "r²SCAN single point, with a search for lower electronic states, in the DFT code, 2 runs (96 atoms): 659 to 1,084 s each on 8 vCPUs (AMD EPYC).", "PBEsol stresses of the perfect crystal, for its lattice, in the DFT code (2 atoms): 13 s on 16 vCPUs (AMD EPYC).", "PBEsol single point, with a search for lower electronic states, in the DFT code, 2 runs (96 atoms): 295 to 542 s each on 8 vCPUs (AMD EPYC).", "RPBE stresses of the perfect crystal, for its lattice, in the DFT code (2 atoms): 13 s on 16 vCPUs (AMD EPYC).", "RPBE single point, with a search for lower electronic states, in the DFT code, 2 runs (96 atoms): 255 to 546 s each on 8 vCPUs (AMD EPYC).", "r²SCAN single point, with a search for lower electronic states, in the DFT code, 3 runs (120 atoms): 40 to 103 s each on one H200.", "r²SCAN single point, with a search for lower electronic states, in the DFT code, 6 runs (120 to 121 atoms): 695 to 1,067 s each on 16 vCPUs (AMD EPYC, Intel Xeon).", "PBEsol single point, with a search for lower electronic states, in the DFT code, 3 runs (120 atoms): 20 to 30 s each on one H200.", "PBEsol single point, with a search for lower electronic states, in the DFT code (120 atoms): 270 s on 16 vCPUs (AMD EPYC).", "RPBE single point, with a search for lower electronic states, in the DFT code, 3 runs (120 atoms): 20 to 47 s each on one H200.", "RPBE single point, with a search for lower electronic states, in the DFT code (120 atoms): 363 s on 16 vCPUs (AMD EPYC).", "r²SCAN relaxation (120 atoms): 705 s on 16 vCPUs (AMD EPYC).", "r²SCAN relaxation, 4 runs (120 atoms): 21 to 38 s each on one H200."]}